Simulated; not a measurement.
{"formula": "VW3Mo8", "space_group": "Immm", "property": "Bader charges", "method": {"name": "r²SCAN, with Bader's analysis of the density", "program": "our DFT code", "known_error": "In our tests on over 100 crystals, our DFT code's and VASP's mean charges of an element differed by 0.01 e in the median, and by about 0.3 e at most, in perchlorates, where our DFT code's match a calculation with all the electrons."}, "notes": ["Sites are numbered by element in the order of the structure's list, and are given only where an element's atoms differ by 0.05 e or more.", "A Bader charge is not an oxidation state: in a salt it's usually smaller, and in an alloy it also counts how the atoms share the space.", "Our own script averages the atoms' charges, and gives any maximum of the density on a bond between two like atoms of a non-metal or metalloid to those atoms.", "Electrons between the atoms, as in an electride, count as an atom's unless the density has a maximum there.", "The values leave out spin–orbit coupling."], "values": {"mean_charges_e": {"V": 0.81, "W": -0.17, "Mo": -0.04}, "charges_of_unlike_sites_e": {"W1": -0.11, "W2": -0.21, "Mo1": 0.0, "Mo2": -0.09, "Mo3": -0.03}, "mean_basin_volumes_Å3": {"V": 10.6, "W": 16.8, "Mo": 15.6}}, "structure": {"cell": {"a": 4.437, "b": 8.89, "c": 9.436}, "sites": [["V", "2a", 0, 0, 0], ["W", "2d", 0.5, 0, 0.5], ["W", "4h", 0, 0.2516, 0.5], ["Mo", "4i", 0, 0, 0.3319], ["Mo", "4j", 0.5, 0, 0.1655], ["Mo", "8l", 0, 0.2489, 0.1664]], "relaxed_in": "r²SCAN", "starting_structure": "a guess, made by putting other elements into another crystal's structure, and relaxing or resizing it with learned potentials"}, "ground_state": {"method": "r²SCAN", "program": "our DFT code", "energy_above_hull_meV_per_atom": 2, "magnetic_order": "none"}, "run_times": {"this_property": ["Our DFT code, r²SCAN single point with Bader charges (12 atoms, 540 k-points): 26 s on 16 vCPUs (AMD EPYC)."]}}